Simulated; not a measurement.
{"subject": "Segregation of Ar to the Σ3 (111)[1-10] symmetric tilt boundary of Cu (fcc)", "series": ["Guests at the Σ3 (111)[1-10] symmetric tilt boundary of Cu (fcc), in which the guest changes", "Ar at the grain boundaries of Cu (fcc), in which the boundary changes", "Ar at the Σ3 (111)[1-10] symmetric tilt boundary of fcc metals, in which the host changes"], "method": "Plane-wave PAW r²SCAN, at a cutoff of 450 eV, with no spin–orbit coupling, zero-point energy or entropy. The periodic cell has 144 sites and one guest for every 0.66 nm² of the boundary, 8.8 Å from its images. Its size is fixed, and its second boundary, whose atoms are held, is 12.4 Å away. The learned potential PET-MAD proposed forms at the boundary from 33 starts. r²SCAN relaxed 3 of those forms, mostly the likeliest to be lowest. The perfect crystal, in a cell of 108 sites, was searched likewise. The starts had the guest both on sites and in holes, and an atom that it replaces goes to the perfect crystal. A guest beside a vacancy wasn't tried, and a large one may lie lower there. Relaxations ran to 0.015 eV/Å, looser than the program's default, on 6 k-points with a Gaussian smearing of 0.25 eV. Each energy is a single point on 35 k-points, at a smearing of 0.15 eV, with a search for lower electronic states, extrapolated to no smearing. In those the program solves a few k-points and interpolates to the rest, which isn't its default, and the search's trials take a coarser mesh. The other cells' meshes are about as dense. The other methods are such single points on r²SCAN's lowest structures, scaled to their own volume of Cu: PBEsol (360 eV, lengths × 0.9964) and RPBE (360 eV, lengths × 1.0269). Neighbours are an element's atoms up to 1.25 times as far as its nearest. A segregation energy is a form's energy less that of the guest's lowest form in the perfect crystal, so a negative one means that the boundary binds it. Whether the guest would dissolve or precipitate isn't tested.", "known_errors": "In our tests on 14 cases in metals, twice the area moved the lowest segregation energy by 0.04 eV on average (6% of the mean size, and at most 0.20 eV), and the change in the work of separation by 0.05 eV on average (5% of the mean size, and at most 0.39 eV). Harder searches on other potentials found a form over 0.05 eV lower, in the bulk or at the boundary, in none of 40 random cases, and on the faces in 1 of 40.", "lab_check": "This sort missed its lab check, of segregation energies in metals. Differences between guests' enthalpies in one metal were off by 0.43 eV, or 139% of their measured size. The median of three of our higher-energy boundaries stood for a polycrystal. Ours is the lowest site's energy at 0 K, while a measurement is made hot, and averages over many sites.", "clean_boundary": {"method": "r²SCAN", "crystal": "fcc", "sigma": 3, "disorientation_deg": 60.0, "energy_J_m2": 0.024, "excess_volume_A": -0.0, "work_of_separation_J_m2": 3.15, "roomiest_hole_radius_A": 1.79, "roomiest_hole_radius_in_the_bulk_A": 1.79, "repeat_in_coincidence_cells": 1, "found_by": "A search of 3,379 trials on interatomic potentials, ranked by the learned PET-MAD, varied the grains' slide, the boundary's number of atoms and its repeat, at the crystal's composition. r²SCAN relaxed the lowest candidates, and this is the lowest of those that ended soundly, or the simplest that ties with it."}, "in_the_perfect_crystal": [{"form": "in place of Cu", "r²SCAN": {"site_without_the_guest": {"neighbours": "12 Cu at a mean 2.53 Å", "Voronoi_volume_A3": 11.4}, "guest_to_neighbours_A": {"Cu": [2.67, 2.67, 2.67, 2.67, 2.67, 2.67, 2.67, 2.67, 2.67, 2.67, 2.67, 2.67]}, "guest_Voronoi_volume_A3": 13.5, "largest_move_of_the_host_A": 0.14, "guest_Bader_charge_e": -0.15}}], "at_the_boundary": [{"form": "in place of Cu, 2.1 Å from the plane", "such_places_per_nm2": 36.13, "r²SCAN": {"site_without_the_guest": {"neighbours": "12 Cu at a mean 2.53 Å", "Voronoi_volume_A3": 11.4}, "guest_to_neighbours_A": {"Cu": [2.64, 2.64, 2.64, 2.64, 2.64, 2.64, 2.67, 2.67, 2.67, 2.69, 2.69, 2.69]}, "guest_Voronoi_volume_A3": 13.3, "largest_move_of_the_host_A": 0.17, "guest_Bader_charge_e": -0.15, "segregation_energy_eV": 0.05}}, {"form": "in place of Cu, on the plane", "such_places_per_nm2": 18.06, "r²SCAN": {"site_without_the_guest": {"neighbours": "12 Cu at a mean 2.53 Å", "Voronoi_volume_A3": 11.4}, "guest_to_neighbours_A": {"Cu": [2.64, 2.64, 2.64, 2.65, 2.65, 2.65, 2.68, 2.68, 2.69, 2.69, 2.69, 2.69]}, "guest_Voronoi_volume_A3": 13.4, "largest_move_of_the_host_A": 0.17, "guest_Bader_charge_e": -0.15, "segregation_energy_eV": 0.06}}], "lowest_form": {"segregation_energy_eV": {"r²SCAN": 0.05, "PBEsol": 0.04, "RPBE": 0.05}, "agreement": "In r²SCAN, PBEsol and RPBE the value is within 0.05 eV of zero."}, "cohesion": {"method": "The cell is parted at the weakest cut that was found for the clean boundary (others may be as weak) by 13 Å of vacuum, with a dipole correction, and relaxed. The change in the work of separation is the guest's energy on the faces less that in its lowest form at the boundary (Rice and Wang's measure), so a positive one strengthens it and a negative one embrittles it. This is ideal brittle parting, with no plasticity, and it matters only as far as the guest gathers there. r²SCAN relaxed 6 of the potential's forms on the faces.", "lab_check": "This sort passed its lab check, of the sign of a guest's effect on cohesion in metals. Most of those measurements are loose, and the size of the change is unchecked.", "with_the_guest_in_its_lowest_form_on_or_just_under_either_face": {"form": "added, 3.6 Å beyond the outermost plane of a face", "r²SCAN": {"guest_to_neighbours_A": {"Cu": [3.61, 4.38, 4.39, 4.4, 4.42, 4.42, 4.43]}, "largest_move_of_the_host_A": 0.02, "guest_Bader_charge_e": -0.02, "change_in_work_function_eV": -0.07, "segregation_energy_eV": -6.03}, "change_in_work_of_separation_eV_per_guest": {"r²SCAN": -6.08, "PBEsol": -5.87, "RPBE": -5.82}, "at_this_coverage": {"r²SCAN": {"J_m2": -1.47, "percent_of_the_clean_work": -46.6}}, "agreement": "The methods agree on the sign. In r²SCAN, PBEsol and RPBE it lowers the work of separation of the boundary. They span 0.26 eV, or 4% of the largest."}, "with_the_guest_left_where_that_cut_finds_it": {"form": "3.0 Å beyond the outermost plane of a face, with one Cu site left empty 3.0 Å away", "r²SCAN": {"site_without_the_guest": {"neighbours": "9 Cu at a mean 2.52 Å"}, "guest_off_that_site_A": 3.02, "guest_to_neighbours_A": {"Cu": [3.95, 3.95, 3.97, 3.97, 3.99, 3.99]}, "largest_move_of_the_host_A": 0.06, "guest_Bader_charge_e": -0.02, "change_in_work_function_eV": -0.21, "segregation_energy_eV": -5.17}, "change_in_work_of_separation_eV_per_guest": {"r²SCAN": -5.22, "PBEsol": -4.94, "RPBE": -5.08}, "at_this_coverage": {"r²SCAN": {"J_m2": -1.26, "percent_of_the_clean_work": -40.0}}, "agreement": "The methods agree on the sign. In r²SCAN, PBEsol and RPBE it lowers the work of this parting, which isn't the easiest. They span 0.28 eV, or 5% of the largest."}}, "structure": {"about": "The lowest form at the boundary, relaxed in r²SCAN, in Å, from the guest outwards. The boundary is normal to z.", "cell": [[7.585, -4.379, 0.0], [7.585, 4.379, 0.0], [0.0, 0.0, 24.772]], "atoms": "Ar 0.00 0.00 0.00; Cu -2.64 0.00 -0.02; Cu -1.32 2.29 -0.02; Cu -1.32 -2.29 -0.02; Cu 1.33 2.29 -0.02; Cu 1.32 -2.29 -0.02; Cu 2.64 0.00 -0.02; Cu -1.33 -0.77 2.19; Cu 0.00 1.54 2.19; Cu 1.33 -0.77 2.19; Cu 0.00 -1.53 -2.21; Cu 1.33 0.76 -2.21; Cu -1.33 0.77 -2.21; Cu 0.00 -2.91 2.07; Cu 2.52 1.46 2.07; Cu -2.52 1.46 2.07; Cu -2.51 -1.45 -2.09; Cu 0.00 2.90 -2.09; Cu 2.52 -1.46 -2.09; Cu 0.00 0.00 4.16; Cu -3.79 -2.19 -0.02; Cu 0.00 4.38 -0.01; Cu 3.79 -2.19 -0.01; Cu 3.80 -0.73 2.08; Cu -3.81 -0.73 2.07; Cu -3.80 0.74 -2.10; Cu 3.81 0.74 -2.10; Cu -1.26 -0.74 -4.19; Cu 0.01 1.46 -4.19; Cu 1.27 -0.73 -4.19; Cu -2.54 0.01 4.17; Cu -1.25 -2.21 4.17; Cu -1.28 2.19 4.17; Cu 1.29 2.19 4.17; Cu 1.26 -2.21 4.17; Cu 2.55 0.01 4.17; Cu -5.06 0.00 -0.02; Cu 5.06 0.00 -0.02; Cu -2.55 1.47 -4.21; Cu 0.01 -2.96 -4.20; Cu 2.56 1.47 -4.20; Cu 5.05 1.45 2.07; Cu -5.05 1.45 2.08; Cu -5.04 -1.45 -2.10; Cu 5.05 -1.45 -2.10; Cu -3.78 -0.73 -4.16; Cu -1.26 3.64 -4.16; Cu -2.51 -2.92 -4.16; Cu 1.27 3.64 -4.16; Cu 3.80 -0.73 -4.17; Cu -3.78 -2.18 4.15; Cu 0.00 4.36 4.15; Cu 3.79 -2.18 4.15; Cu 0.01 -0.01 -6.24; Cu -1.26 0.73 6.21; Cu 0.01 -1.46 6.21; Cu 1.27 0.73 6.21; Cu -5.05 0.00 4.14; Cu 5.06 0.00 4.14; Cu 6.31 -0.72 2.07; Cu -6.32 -0.72 2.07; Cu -6.32 0.71 -2.10; Cu 6.33 0.71 -2.10; Cu -5.06 1.46 -4.17; Cu -2.52 0.00 -6.24; Cu -1.26 2.18 -6.24; Cu -1.25 -2.20 -6.23; Cu 1.28 2.18 -6.23; Cu 1.28 -2.20 -6.24; Cu 2.54 0.00 -6.24; Cu -2.52 -1.46 6.21; Cu 0.01 2.91 6.21; Cu 2.53 -1.46 6.21; Cu -3.79 0.73 6.21; Cu -2.53 2.92 6.21; Cu 3.80 0.73 6.21; Cu -3.77 -2.19 -6.24; Cu 0.01 4.36 -6.24; Cu -3.79 2.19 -6.24; Cu -5.04 -0.01 -6.23; Cu 5.07 -0.01 -6.23; Cu -5.04 -1.46 6.21; Cu -1.25 -0.74 8.27; Cu 0.01 1.45 8.27; Cu 1.27 -0.73 8.27; Cu -1.25 0.72 -8.29; Cu 0.02 -1.47 -8.29; Cu 1.28 0.72 -8.29; Cu -2.52 1.46 8.26; Cu 0.01 -2.93 8.26; Cu 2.54 1.46 8.26; Cu -2.51 -1.47 -8.29; Cu 0.02 2.91 -8.29; Cu 2.54 -1.47 -8.29; Cu -6.31 0.72 6.21; Cu 6.33 0.72 6.21; Cu -3.78 -0.73 8.26; Cu -1.25 3.64 8.26; Cu -2.52 -2.92 8.26; Cu 1.27 3.64 8.26; Cu 3.80 -0.73 8.26; Cu -3.78 0.72 -8.29; Cu -2.51 2.91 -8.29; Cu 3.81 0.72 -8.29; Cu -5.05 1.46 8.26; Cu -5.04 -1.47 -8.29; Cu 0.01 -0.01 10.32; Cu -6.30 0.72 -8.29; Cu -1.24 -0.74 -10.35; Cu 0.02 1.45 -10.35; Cu 1.29 -0.74 -10.35; Cu 6.34 0.72 -8.29; Cu -2.52 -0.01 10.32; Cu -1.25 2.18 10.32; Cu -1.25 -2.20 10.32; Cu 1.28 2.18 10.32; Cu 1.28 -2.20 10.32; Cu 2.54 -0.01 10.32; Cu -2.51 1.45 -10.35; Cu 0.02 -2.93 -10.35; Cu 2.55 1.45 -10.35; Cu -3.77 -0.74 -10.35; Cu -1.24 3.64 -10.35; Cu -2.51 -2.93 -10.35; Cu 3.81 -0.74 -10.35; Cu -3.78 2.18 10.32; Cu -3.78 -2.19 10.32; Cu 0.01 4.37 10.32; Cu -5.05 -0.01 10.31; Cu 5.07 -0.01 10.31; Cu -5.04 1.45 -10.35; Cu -6.30 -0.74 -10.35; Cu -1.25 0.72 12.37; Cu 0.02 -1.47 12.37; Cu 1.28 0.72 12.37; Cu -2.51 -1.47 12.37; Cu 0.02 2.91 12.37; Cu 2.54 -1.47 12.37; Cu -3.78 0.72 12.37; Cu -2.51 2.91 12.37; Cu -1.25 -3.66 12.37; Cu 3.81 0.72 12.37; Cu -5.04 -1.47 12.37; Cu -6.31 0.72 12.37"}, "run_times": ["relaxations with the learned potential PET-MAD, which propose the guest's sites, 3 runs (108 to 144 atoms): 138 to 265 s each on 16 vCPUs (AMD EPYC).", "r²SCAN relaxation, 10 runs (108 to 145 atoms): 95 to 651 s each on 8 vCPUs (AMD EPYC, AMD EPYC 9755, Intel Xeon).", "r²SCAN single point, with a search for lower electronic states, in the DFT code, 9 runs (108 to 145 atoms): 354 to 1,782 s each on 16 vCPUs (AMD EPYC, AMD EPYC 9755, Intel Xeon).", "PBEsol stresses of the perfect crystal, for its lattice, in the DFT code (1 atoms): 4 s on 16 vCPUs (AMD EPYC).", "PBEsol single point, with a search for lower electronic states, in the DFT code, 2 runs (108 atoms): 319 to 572 s each on 8 vCPUs (AMD EPYC, AMD EPYC 9755).", "RPBE stresses of the perfect crystal, for its lattice, in the DFT code (1 atoms): 5 s on 16 vCPUs (AMD EPYC).", "RPBE single point, with a search for lower electronic states, in the DFT code, 2 runs (108 atoms): 466 to 869 s each on 8 vCPUs (AMD EPYC, Intel Xeon).", "PBEsol single point, with a search for lower electronic states, in the DFT code, 2 runs (144 atoms): 351 to 455 s each on 16 vCPUs (AMD EPYC).", "RPBE single point, with a search for lower electronic states, in the DFT code, 2 runs (144 atoms): 362 to 775 s each on 16 vCPUs (AMD EPYC).", "r²SCAN relaxation, 8 runs (144 to 145 atoms): 144 to 2,224 s each on 16 vCPUs (AMD EPYC, AMD EPYC 9755, Intel Xeon).", "PBEsol single point, with a search for lower electronic states, in the DFT code, 2 runs (144 to 145 atoms): 30 to 31 s each on one H100.", "PBEsol single point, with a search for lower electronic states, in the DFT code (144 atoms): 35 s on one H200.", "RPBE single point, with a search for lower electronic states, in the DFT code, 2 runs (144 to 145 atoms): 32 to 34 s each on one H100.", "RPBE single point, with a search for lower electronic states, in the DFT code (144 atoms): 42 s on one H200."]}